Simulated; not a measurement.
{"formula": "Sr2GaTaO6", "space_group": "C2/m", "property": "band gap", "method": {"name": "HSE06, without phonons or spin–orbit coupling, but for the values that name the coupling", "program": "dft"}, "notes": ["The change that spin–orbit coupling makes to the gap is from HSE06 made self-consistent with it."], "values": {"band_gap_eV": 5.69, "gap_type": "direct", "valence_top_at": "Γ", "conduction_bottom_at": "Γ", "least_direct_gap_eV": 5.69, "band_gap_with_spin_orbit_eV": 5.61, "least_direct_gap_with_spin_orbit_eV": 5.61}, "structure": {"cell": {"a": 9.651, "b": 5.574, "c": 5.592, "beta": 125.39}, "sites": [["Sr", "4i", 0.2503, 0, 0.7515], ["Ga", "2a", 0, 0, 0], ["Ta", "2d", 0, 0.5, 0.5], ["O", "4i", 0.25, 0, 0.2885], ["O", "8j", 0.0197, 0.25, 0.7695]], "relaxed_in": "r²SCAN", "starting_structure": "a guess, made by putting other elements into a known structure and scaling its cell"}, "ground_state": {"method": "r²SCAN", "program": "dft", "energy_above_hull_meV_per_atom": 0, "band_gap_eV": 4.6, "band_gap_with_spin_orbit_eV": 4.51, "magnetic_order": "none"}, "notes_on_the_results": {"notes": ["The remaining notes are on the crystal's structure and ground state.", "The crystal's relaxation began in space group P2_1/c with 20 atoms in the primitive cell, and ended within 0.03 Å of the higher symmetry of space group C2/m."], "on_the_method": {"known_error": "In our tests on 35 oxides of early transition metals to which it gave over 4 eV, HSE06's gap was always wider than the measured one, mostly an edge of absorption, by 1.0 eV on average."}}, "run_times": {"this_property": ["HSE06 single point with band energies (10 atoms, 48 k-points, bands at 7 k-points): 15 s on 16 vCPUs (Intel Xeon).", "HSE06 single point (10 atoms, 3×3×3 k-mesh): 4 s on 16 vCPUs (AMD EPYC).", "HSE06+SOC single point (10 atoms, 3×3×3 k-mesh): 15 s on 16 vCPUs (AMD EPYC).", "Together these used 9.1 vCPU-minutes."]}}